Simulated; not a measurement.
{"material": "Fm-3m Al(100) on P4/nmm WO₃(001)", "family": "metals on semiconductors and insulators", "design": {"substrate": "WO3", "film": "Al", "fit": 1}, "method": "One abrupt interface between two stoichiometric slabs in vacuum, at 0 K, with the film strained to the substrate. Indices are on the axes of each space group's standard setting. Each crystal was relaxed beforehand in r²SCAN+rVV10 in VASP. The learned potential PET-MAD ranked its faces and endings, and with D3 chose the arrangement, and but for magnetic metals and some other magnets set the film's thinning and inner displacements and each slab's far face, which DFT holds as they are. r²SCAN+rVV10 in our DFT code (PAW, 480 eV, dipole correction) relaxed up to 6 Å on each side of the interface, and the same atoms of each slab alone, for up to three pairs of endings. The values are those of the pair with the highest work of separation less the cost of its two cuts, which is the potential's less what the bare slabs gain in DFT. Band edges are those of the unstrained bulk crystals in HSE06, plus any spin–orbit shift from r²SCAN in VASP, lined up by the atoms' potentials in each slab's middle, and followed to the interface along any field there.", "check_against_measurements": {"summary": "The barriers were compared with published measurements on 249 pairs, whatever face was measured and with a pair's two barriers related by its measured gap, and were 0.45 eV off for electrons and 0.53 for holes (root mean square), with the largest misses on wide gaps. Their differences between two substrates under one metal beat predicting none, though for electrons only narrowly without the gaps of over 5 eV, but those between two metals on one substrate didn't: they were 0.44 eV off against 0.38, though 70% of those measured at 0.2 eV or more had the right sign. The works were compared with those of 62 pairs, mostly from liquid drops on ceramics or glass and then raised by 28% (the median by which the solid metals' calculated surface energies exceed their liquids' measured surface tensions), and were 0.76 J/m² too high on average, most of all on nitrides, SiC and diamond, and their differences were worse than predicting none (1.04 against 0.54 J/m²). The dipole is unchecked. Where two metals' barriers were calculated to differ by 0.65 eV or more, the measured difference was typically a third of that, so a ranking of metals is the calculation's, and may not hold in real contacts. The 25 electron barriers that were calculated at 0.6 eV or less, with 1.5 eV or more for holes, were 0.5 eV too low on average. About a fifth of the library was added after this comparison: most of its magnets, ordered alloys and semimetals, every crystal of over 24 atoms, and those with Pr, Nd or a noble gas. Eleven electron barriers with those metals, seven of them Cr's, were then 0.77 eV off, or 0.43 without Cr on BN, which was 2.2 eV too low. Three more were stopped unfinished.", "properties": {"electron barrier": {"bar": "missed, with an error in a change of substrate of 0.63 eV, against a bar of 0.40 and 1.31 for predicting no change", "least_change_taken_as_resolved": "0.65 eV"}, "hole barrier": {"bar": "missed, with an error in a change of substrate of 0.80 eV, against a bar of 0.40 and 1.71 for predicting no change", "least_change_taken_as_resolved": "0.8 eV"}}, "failed": {"a barrier's change between two metals on one substrate": "an error of 0.44 eV, against a bar of 0.40 and 0.38 for predicting no change", "work of separation": "an error in a change of 1.04 J/m², against a bar of 0.45 and 0.54 for predicting no change"}}, "warnings": ["Nothing tests how far the two crystals would react in time, or whether this interface could be grown. Other faces, endings or oxygen contents can give very different values."], "caution": "Some of these results are doubtful; see the notes after them.", "substrate": {"formula": "WO3", "space_group": "P4/nmm", "lattice_lengths_A": [5.302, 5.302, 3.92], "face": "(001)", "cells_in_the_ending": 1, "outer_planes_before_relaxing": "O, WO₄ at 2.0 Å, W at 2.3 Å (the cut goes through a plane of O₂, and leaves it partly filled, with O)", "on_the_relaxed_bare_face": "each element's outermost atom lies at a depth of 0.0 Å for O and 1.7 Å for W", "hse06_gap_eV": 1.66, "r2scan_rvv10_gap_without_spin_orbit_coupling_eV": 0.94, "spin_orbit_coupling_included": true, "bare_ionisation_energy_eV": 8.57, "bare_electron_affinity_eV": 6.9}, "film": {"formula": "Al", "space_group": "Fm-3m", "lattice_lengths_A": [3.978, 3.978, 3.978], "face": "(100)", "cells_in_the_ending": 1, "outer_planes_before_relaxing": "Al, Al at 2.0 Å", "note": "The lattice lengths are the unstrained crystal's, and the bare levels the strained film's.", "bare_work_function_eV": 4.53}, "fit": "13 cells of Al(100) on 4 of WO₃(001), with [05-1] along [100], in 112.5 Å² and 270 atoms; the film is strained by +4.6% and +4.6% in the plane and −4.3% along its normal", "values": {"electron_barrier_eV": -0.86, "hole_barrier_eV": 2.52, "work_of_separation_J_per_m2": 1.44, "shortest_distance_across_A": 1.77, "interface_dipole_eV": -1.52}, "standard_errors": {"electron_barrier_eV": 0.86, "hole_barrier_eV": 0.86, "interface_dipole_eV": 0.86}, "definitions": {"electron_barrier_eV": "The substrate's conduction edge less the Fermi level.", "hole_barrier_eV": "The Fermi level less the substrate's valence edge.", "work_of_separation_J_per_m2": "The energy to part the interface into two relaxed slabs, with the film still strained.", "shortest_distance_across_A": "The shortest distance between an atom of the substrate and one of the film.", "interface_dipole_eV": "How far joining raises the film's levels against the substrate's, from where a common vacuum level puts them.", "standard_errors": "Rough allowances for tied endings, a field in a slab, charge in r²SCAN's bands or a semimetal's gap on the k-mesh. They aren't statistical, and leave out the method's own error."}, "search": ["the learned potential PET-MAD, with D3's dispersion, relaxed 32 placings, and has a work of separation of 1.53 J/m² for this one", "WO₃ ends, before relaxing and in one cell of its face, in O, WO₄ at 2.0 Å, W at 2.3 Å (the cut goes through a plane of O₂, and leaves it partly filled, with O)"], "other_endings": [], "bonding": "shortest distance across 1.77 Å (Al–O, the film's atom first); contacts within 1.17 times their covalent radii and 0.7 Å of both atoms' shortest: Al–O 7.1 per nm² at 1.77–1.87 Å", "structure": {"cell_A": [[10.605, 0.0, 0.0], [0.0, 10.605, 0.0], [0.0, 0.0, 48.0]], "symbols": "O W O O O O W O O W O O O O W O O W O O O O W O O W O O O O W O O W O O O O W O O W O O O O W O O W O O O O W O O W O O O O W O O W O O O O W O O W O O O O W O O W O O O O W O O W O O O O W O O W O O O O W O O W O O O O W O O W O O O O W O O W O O O O W O O W O O O O W O O W O O O O W O O W O O O O W O O W O O O O W O O W O O O O W O O W O O O O W O O W O O O O W O O W O O O O W O Al Al Al Al Al Al Al Al Al Al Al Al Al Al Al Al Al Al Al Al Al Al Al Al Al Al Al Al Al Al Al Al Al Al Al Al Al Al Al Al Al Al Al Al Al Al Al Al Al Al Al Al Al Al Al Al Al Al Al Al Al Al Al Al Al Al Al Al Al Al Al Al Al Al Al Al Al Al", "substrate_atoms": 192, "positions_from_the_learned_potential_A": [[10.6, 2.65, 6.73], [0.01, 2.65, 8.41], [3.95, 1.3, 8.69], [1.35, 1.3, 8.69], [1.35, 4.01, 8.68], [3.94, 4.0, 8.68], [2.66, 0.0, 9.11], [10.6, 2.66, 10.74], [2.65, 10.6, 10.82], [0.0, 2.65, 12.49], [3.98, 1.33, 12.75], [1.33, 1.33, 12.75], [1.33, 3.98, 12.75], [3.98, 3.98, 12.75], [2.65, 0.0, 13.0], [0.0, 2.65, 14.66], [2.65, 0.0, 14.76], [0.0, 2.65, 16.41], [3.98, 1.33, 16.67], [1.33, 1.33, 16.67], [1.33, 3.98, 16.67], [3.98, 3.98, 16.67], [2.65, 0.0, 16.93], [0.0, 2.65, 18.58], [2.65, 0.0, 18.68], [0.0, 2.65, 20.33], [3.98, 1.33, 20.59], [1.33, 1.33, 20.59], [1.33, 3.98, 20.59], [3.98, 3.98, 20.59], [2.65, 0.0, 20.85], [0.0, 2.65, 22.5], [2.65, 0.0, 22.6], [0.0, 2.65, 24.25], [3.98, 1.33, 24.51], [1.33, 1.33, 24.51], [1.33, 3.98, 24.51], [3.98, 3.98, 24.51], [2.65, 10.6, 24.6], [10.49, 2.65, 26.44], [2.65, 10.59, 26.52], [10.54, 2.62, 28.16], [4.0, 1.37, 28.45], [1.29, 1.34, 28.43], [1.3, 3.94, 28.43], [4.01, 3.97, 28.41], [2.67, 0.04, 28.36], [2.81, 0.23, 30.41], [10.6, 7.95, 6.73], [0.01, 7.96, 8.41], [3.95, 6.6, 8.69], [1.35, 6.6, 8.69], [1.35, 9.31, 8.68], [3.94, 9.3, 8.68], [2.66, 5.3, 9.11], [10.6, 7.96, 10.74], [2.65, 5.3, 10.82], [0.0, 7.95, 12.49], [3.98, 6.63, 12.75], [1.33, 6.63, 12.75], [1.33, 9.28, 12.75], [3.98, 9.28, 12.75], [2.65, 5.3, 13.0], [0.0, 7.95, 14.66], [2.65, 5.3, 14.76], [0.0, 7.95, 16.41], [3.98, 6.63, 16.67], [1.33, 6.63, 16.67], [1.33, 9.28, 16.67], [3.98, 9.28, 16.67], [2.65, 5.3, 16.93], [0.0, 7.95, 18.58], [2.65, 5.3, 18.68], [0.0, 7.95, 20.33], [3.98, 6.63, 20.59], [1.33, 6.63, 20.59], [1.33, 9.28, 20.59], [3.98, 9.28, 20.59], [2.65, 5.3, 20.85], [0.0, 7.95, 22.5], [2.65, 5.3, 22.6], [0.0, 7.95, 24.25], [3.98, 6.63, 24.51], [1.33, 6.63, 24.51], [1.33, 9.28, 24.51], [3.98, 9.28, 24.51], [2.65, 5.31, 24.59], [0.08, 8.07, 26.44], [2.66, 5.34, 26.51], [0.05, 8.0, 28.16], [3.95, 6.61, 28.64], [1.31, 6.64, 28.48], [1.34, 9.3, 28.62], [3.99, 9.27, 28.49], [2.62, 5.26, 28.35], [2.5, 5.07, 30.39], [5.3, 2.65, 6.73], [5.31, 2.65, 8.41], [9.25, 1.3, 8.69], [6.65, 1.3, 8.69], [6.65, 4.01, 8.68], [9.24, 4.0, 8.68], [7.96, 0.0, 9.11], [5.3, 2.66, 10.74], [7.96, 10.6, 10.82], [5.3, 2.65, 12.49], [9.28, 1.33, 12.75], [6.63, 1.33, 12.75], [6.63, 3.98, 12.75], [9.28, 3.98, 12.75], [7.95, 0.0, 13.0], [5.3, 2.65, 14.66], [7.95, 0.0, 14.76], [5.3, 2.65, 16.41], [9.28, 1.33, 16.67], [6.63, 1.33, 16.67], [6.63, 3.98, 16.67], [9.28, 3.98, 16.67], [7.95, 0.0, 16.93], [5.3, 2.65, 18.58], [7.95, 0.0, 18.68], [5.3, 2.65, 20.33], [9.28, 1.33, 20.59], [6.63, 1.33, 20.59], [6.63, 3.98, 20.59], [9.28, 3.98, 20.59], [7.95, 0.0, 20.85], [5.3, 2.65, 22.5], [7.95, 0.0, 22.6], [5.3, 2.65, 24.25], [9.28, 1.33, 24.51], [6.63, 1.33, 24.51], [6.63, 3.98, 24.51], [9.28, 3.98, 24.51], [7.96, 0.0, 24.6], [5.42, 2.66, 26.44], [7.98, 0.02, 26.54], [5.36, 2.68, 28.16], [9.25, 1.33, 28.56], [6.61, 1.3, 28.59], [6.66, 3.97, 28.58], [9.3, 3.99, 28.61], [7.92, 10.55, 28.38], [7.77, 10.32, 30.43], [5.3, 7.95, 6.73], [5.31, 7.96, 8.41], [9.25, 6.6, 8.69], [6.65, 6.6, 8.69], [6.65, 9.31, 8.68], [9.24, 9.3, 8.68], [7.96, 5.3, 9.11], [5.3, 7.96, 10.74], [7.96, 5.3, 10.82], [5.3, 7.95, 12.49], [9.28, 6.63, 12.75], [6.63, 6.63, 12.75], [6.63, 9.28, 12.75], [9.28, 9.28, 12.75], [7.95, 5.3, 13.0], [5.3, 7.95, 14.66], [7.95, 5.3, 14.76], [5.3, 7.95, 16.41], [9.28, 6.63, 16.67], [6.63, 6.63, 16.67], [6.63, 9.28, 16.67], [9.28, 9.28, 16.67], [7.95, 5.3, 16.93], [5.3, 7.95, 18.58], [7.95, 5.3, 18.68], [5.3, 7.95, 20.33], [9.28, 6.63, 20.59], [6.63, 6.63, 20.59], [6.63, 9.28, 20.59], [9.28, 9.28, 20.59], [7.95, 5.3, 20.85], [5.3, 7.95, 22.5], [7.95, 5.3, 22.6], [5.3, 7.95, 24.25], [9.28, 6.63, 24.51], [6.63, 6.63, 24.51], [6.63, 9.28, 24.51], [9.28, 9.28, 24.51], [7.95, 5.3, 24.6], [5.21, 7.84, 26.44], [7.94, 5.28, 26.54], [5.24, 7.91, 28.16], [9.31, 6.68, 28.35], [6.6, 6.63, 28.55], [6.59, 9.22, 28.35], [9.3, 9.27, 28.58], [7.99, 5.35, 28.38], [8.14, 5.59, 30.44], [7.56, 4.73, 41.27], [7.97, 2.69, 39.32], [7.56, 4.73, 37.39], [7.96, 2.68, 35.47], [7.57, 4.75, 33.6], [7.94, 2.68, 31.84], [1.03, 5.54, 41.27], [1.44, 3.5, 39.32], [1.03, 5.54, 37.39], [1.48, 3.53, 35.47], [1.09, 5.61, 33.51], [1.41, 3.96, 31.35], [9.19, 7.17, 41.27], [9.6, 5.13, 39.32], [9.19, 7.17, 37.39], [9.62, 5.18, 35.48], [9.15, 7.14, 33.56], [9.53, 5.12, 31.53], [5.11, 6.36, 41.27], [5.52, 4.32, 39.32], [5.11, 6.36, 37.39], [5.51, 4.3, 35.47], [5.31, 6.33, 33.59], [5.42, 3.63, 31.49], [2.67, 7.99, 41.27], [3.08, 5.95, 39.32], [2.67, 7.99, 37.39], [3.11, 5.95, 35.4], [2.73, 7.9, 33.33], [3.59, 5.82, 31.59], [0.22, 9.62, 41.27], [0.63, 7.58, 39.32], [0.22, 9.62, 37.39], [0.66, 7.61, 35.4], [0.01, 9.72, 33.5], [0.39, 7.73, 31.64], [8.38, 0.65, 41.27], [8.79, 9.21, 39.32], [8.38, 0.65, 37.39], [8.78, 9.19, 35.51], [8.36, 0.63, 33.58], [8.71, 9.19, 31.5], [6.75, 8.8, 41.27], [7.15, 6.77, 39.32], [6.74, 8.81, 37.39], [7.17, 6.79, 35.52], [6.78, 8.84, 33.57], [7.21, 6.72, 31.52], [4.3, 10.44, 41.27], [4.71, 8.4, 39.32], [4.3, 10.44, 37.39], [4.67, 8.39, 35.43], [4.25, 10.36, 33.51], [4.97, 8.22, 31.62], [1.85, 1.46, 41.27], [2.26, 10.03, 39.32], [1.85, 1.46, 37.39], [2.21, 10.0, 35.36], [1.82, 1.56, 33.47], [1.98, 10.01, 31.74], [10.01, 3.09, 41.27], [10.42, 1.06, 39.32], [10.01, 3.1, 37.39], [10.43, 1.06, 35.47], [10.02, 3.18, 33.69], [10.48, 1.76, 31.5], [5.93, 2.28, 41.27], [6.34, 0.24, 39.32], [5.93, 2.28, 37.39], [6.33, 0.2, 35.48], [5.88, 2.19, 33.67], [6.4, 0.2, 31.54], [3.48, 3.91, 41.27], [3.89, 1.87, 39.32], [3.48, 3.91, 37.39], [3.84, 1.83, 35.47], [3.5, 3.83, 33.49], [3.94, 1.39, 31.3]], "relaxed_positions_A": [[10.6, 2.65, 6.73], [0.01, 2.65, 8.41], [3.95, 1.3, 8.69], [1.35, 1.3, 8.69], [1.35, 4.01, 8.68], [3.94, 4.0, 8.68], [2.66, 0.0, 9.11], [10.6, 2.66, 10.74], [2.65, 10.6, 10.82], [0.0, 2.65, 12.49], [3.98, 1.33, 12.75], [1.33, 1.33, 12.75], [1.33, 3.98, 12.75], [3.98, 3.98, 12.75], [2.65, 0.0, 13.0], [0.0, 2.65, 14.66], [2.65, 0.0, 14.76], [0.0, 2.65, 16.41], [3.98, 1.33, 16.67], [1.33, 1.33, 16.67], [1.33, 3.98, 16.67], [3.98, 3.98, 16.67], [2.65, 0.0, 16.93], [0.0, 2.65, 18.58], [2.65, 0.0, 18.68], [0.0, 2.65, 20.33], [3.98, 1.33, 20.59], [1.33, 1.33, 20.59], [1.33, 3.98, 20.59], [3.98, 3.98, 20.59], [2.65, 0.0, 20.85], [0.0, 2.65, 22.5], [2.65, 0.0, 22.6], [0.0, 2.65, 24.25], [3.98, 1.33, 24.51], [1.33, 1.33, 24.51], [1.33, 3.98, 24.51], [3.98, 3.98, 24.51], [2.65, 10.6, 24.63], [10.49, 2.64, 26.44], [2.65, 10.58, 26.53], [10.57, 2.62, 28.16], [3.98, 1.41, 28.44], [1.27, 1.31, 28.44], [1.32, 3.9, 28.45], [4.04, 4.0, 28.44], [2.67, 0.02, 28.39], [2.84, 0.27, 30.39], [10.6, 7.95, 6.73], [0.01, 7.96, 8.41], [3.95, 6.6, 8.69], [1.35, 6.6, 8.69], [1.35, 9.31, 8.68], [3.94, 9.3, 8.68], [2.66, 5.3, 9.11], [10.6, 7.96, 10.74], [2.65, 5.3, 10.82], [0.0, 7.95, 12.49], [3.98, 6.63, 12.75], [1.33, 6.63, 12.75], [1.33, 9.28, 12.75], [3.98, 9.28, 12.75], [2.65, 5.3, 13.0], [0.0, 7.95, 14.66], [2.65, 5.3, 14.76], [0.0, 7.95, 16.41], [3.98, 6.63, 16.67], [1.33, 6.63, 16.67], [1.33, 9.28, 16.67], [3.98, 9.28, 16.67], [2.65, 5.3, 16.93], [0.0, 7.95, 18.58], [2.65, 5.3, 18.68], [0.0, 7.95, 20.33], [3.98, 6.63, 20.59], [1.33, 6.63, 20.59], [1.33, 9.28, 20.59], [3.98, 9.28, 20.59], [2.65, 5.3, 20.85], [0.0, 7.95, 22.5], [2.65, 5.3, 22.6], [0.0, 7.95, 24.25], [3.98, 6.63, 24.51], [1.33, 6.63, 24.51], [1.33, 9.28, 24.51], [3.98, 9.28, 24.51], [2.65, 5.31, 24.63], [0.09, 8.1, 26.44], [2.66, 5.33, 26.53], [0.03, 8.0, 28.16], [3.93, 6.64, 28.66], [1.28, 6.62, 28.5], [1.37, 9.28, 28.66], [4.02, 9.29, 28.5], [2.63, 5.29, 28.39], [2.48, 5.05, 30.4], [5.3, 2.65, 6.73], [5.31, 2.65, 8.41], [9.25, 1.3, 8.69], [6.65, 1.3, 8.69], [6.65, 4.01, 8.68], [9.24, 4.0, 8.68], [7.96, 0.0, 9.11], [5.3, 2.66, 10.74], [7.96, 10.6, 10.82], [5.3, 2.65, 12.49], [9.28, 1.33, 12.75], [6.63, 1.33, 12.75], [6.63, 3.98, 12.75], [9.28, 3.98, 12.75], [7.95, 0.0, 13.0], [5.3, 2.65, 14.66], [7.95, 0.0, 14.76], [5.3, 2.65, 16.41], [9.28, 1.33, 16.67], [6.63, 1.33, 16.67], [6.63, 3.98, 16.67], [9.28, 3.98, 16.67], [7.95, 0.0, 16.93], [5.3, 2.65, 18.58], [7.95, 0.0, 18.68], [5.3, 2.65, 20.33], [9.28, 1.33, 20.59], [6.63, 1.33, 20.59], [6.63, 3.98, 20.59], [9.28, 3.98, 20.59], [7.95, 0.0, 20.85], [5.3, 2.65, 22.5], [7.95, 0.0, 22.6], [5.3, 2.65, 24.25], [9.28, 1.33, 24.51], [6.63, 1.33, 24.51], [6.63, 3.98, 24.51], [9.28, 3.98, 24.51], [7.96, 0.0, 24.64], [5.42, 2.68, 26.44], [7.99, 0.04, 26.55], [5.34, 2.69, 28.16], [9.23, 1.35, 28.62], [6.58, 1.29, 28.62], [6.68, 3.95, 28.63], [9.33, 4.01, 28.63], [7.92, 10.58, 28.41], [7.72, 10.31, 30.42], [5.3, 7.95, 6.73], [5.31, 7.96, 8.41], [9.25, 6.6, 8.69], [6.65, 6.6, 8.69], [6.65, 9.31, 8.68], [9.24, 9.3, 8.68], [7.96, 5.3, 9.11], [5.3, 7.96, 10.74], [7.96, 5.3, 10.82], [5.3, 7.95, 12.49], [9.28, 6.63, 12.75], [6.63, 6.63, 12.75], [6.63, 9.28, 12.75], [9.28, 9.28, 12.75], [7.95, 5.3, 13.0], [5.3, 7.95, 14.66], [7.95, 5.3, 14.76], [5.3, 7.95, 16.41], [9.28, 6.63, 16.67], [6.63, 6.63, 16.67], [6.63, 9.28, 16.67], [9.28, 9.28, 16.67], [7.95, 5.3, 16.93], [5.3, 7.95, 18.58], [7.95, 5.3, 18.68], [5.3, 7.95, 20.33], [9.28, 6.63, 20.59], [6.63, 6.63, 20.59], [6.63, 9.28, 20.59], [9.28, 9.28, 20.59], [7.95, 5.3, 20.85], [5.3, 7.95, 22.5], [7.95, 5.3, 22.6], [5.3, 7.95, 24.25], [9.28, 6.63, 24.51], [6.63, 6.63, 24.51], [6.63, 9.28, 24.51], [9.28, 9.28, 24.51], [7.95, 5.3, 24.64], [5.21, 7.82, 26.44], [7.91, 5.26, 26.55], [5.27, 7.92, 28.16], [9.28, 6.71, 28.29], [6.58, 6.61, 28.62], [6.62, 9.21, 28.3], [9.32, 9.3, 28.63], [7.99, 5.33, 28.41], [8.19, 5.62, 30.42], [7.57, 4.71, 41.22], [7.98, 2.67, 39.27], [7.57, 4.71, 37.33], [7.98, 2.67, 35.4], [7.57, 4.76, 33.56], [7.97, 2.67, 31.83], [1.04, 5.52, 41.22], [1.45, 3.49, 39.27], [1.04, 5.53, 37.33], [1.46, 3.49, 35.45], [1.07, 5.57, 33.48], [1.5, 3.76, 31.31], [9.2, 7.16, 41.22], [9.61, 5.12, 39.27], [9.2, 7.16, 37.33], [9.63, 5.14, 35.44], [9.16, 7.14, 33.49], [9.56, 5.09, 31.51], [5.12, 6.34, 41.22], [5.53, 4.3, 39.27], [5.12, 6.34, 37.33], [5.51, 4.28, 35.44], [5.25, 6.32, 33.51], [5.49, 3.98, 31.61], [2.67, 7.97, 41.22], [3.08, 5.93, 39.27], [2.67, 7.97, 37.33], [3.12, 5.94, 35.4], [2.68, 7.96, 33.44], [3.32, 5.98, 31.66], [0.22, 9.6, 41.22], [0.63, 7.56, 39.27], [0.22, 9.6, 37.33], [0.62, 7.57, 35.42], [0.09, 9.63, 33.49], [0.48, 7.63, 31.59], [8.38, 0.63, 41.22], [8.79, 9.2, 39.27], [8.38, 0.63, 37.33], [8.8, 9.16, 35.46], [8.37, 0.58, 33.57], [8.78, 9.23, 31.44], [6.75, 8.79, 41.22], [7.16, 6.75, 39.27], [6.75, 8.79, 37.33], [7.15, 6.78, 35.46], [6.78, 8.8, 33.49], [7.14, 6.7, 31.44], [4.3, 10.42, 41.22], [4.71, 8.38, 39.27], [4.3, 10.42, 37.33], [4.72, 8.38, 35.42], [4.27, 10.38, 33.48], [4.86, 8.31, 31.59], [1.86, 1.45, 41.22], [2.26, 10.01, 39.27], [1.86, 1.45, 37.33], [2.22, 10.01, 35.39], [1.87, 1.52, 33.46], [2.05, 9.94, 31.68], [10.01, 3.08, 41.22], [10.42, 1.04, 39.27], [10.01, 3.08, 37.33], [10.44, 1.07, 35.44], [10.08, 3.16, 33.57], [10.43, 1.33, 31.62], [5.93, 2.26, 41.22], [6.34, 0.22, 39.27], [5.93, 2.26, 37.33], [6.31, 0.2, 35.44], [5.87, 2.19, 33.58], [6.37, 0.26, 31.52], [3.49, 3.89, 41.22], [3.9, 1.85, 39.27], [3.49, 3.89, 37.33], [3.88, 1.85, 35.46], [3.48, 3.83, 33.47], [3.82, 1.57, 31.29]], "largest_force_eV_per_A": 0.076}, "notes_on_the_results": {"known_limit": "Against measurements of liquid metals on crystals with a gap, this method's works of separation did worse than predicting no change. They are those of ideal, clean faces, and can be many times the measured ones, above all on diamond, SiC and nitrides. ", "warnings": ["Alone, the slab of WO₃ carries a field, by which its bare levels were moved 0.13 eV.", "WO₃'s bare levels, and so the dipole, are those of its partly filled plane, and may be far from a real surface's. So may the line-up, where the crystals hardly bond.", "The Fermi level has reached r²SCAN's own conduction band, whose carriers hold it back, so the barriers are less sure. The edges are read just behind the relaxed atoms.", "A negative barrier's size isn't reliable, since the edges were corrected after the charge had settled, and the k-mesh misses the band's extremum. It means that there is little or no barrier, and that the other is about the gap."]}, "run_times": ["structure search with the learned potential PET-MAD and D3 (270 atoms): 989 s on 16 vCPUs (AMD EPYC).", "r²SCAN+rVV10 potentials and edges of a bulk crystal in our DFT code (8 atoms): 8 s on 16 vCPUs (Intel Xeon).", "HSE06 band edges of a bulk crystal in our DFT code (8 atoms): 5 s on 16 vCPUs (AMD EPYC).", "r²SCAN+rVV10 relaxation of a slab in our DFT code, 3 runs (78 to 270 atoms): 40 to 780 s each on 16 vCPUs (AMD EPYC).", "r²SCAN+rVV10 single point of a slab in our DFT code, 2 runs (192 to 270 atoms): 288 to 387 s each on 60 vCPUs (AMD EPYC, Intel Xeon).", "r²SCAN+rVV10 single point of a slab in our DFT code (78 atoms): 20 s on 16 vCPUs (AMD EPYC)."]}